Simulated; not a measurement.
{"material": "amorphous Ge₃₆Sb₁₂Se₂₇Te₂₅", "family": "chalcogenide glasses", "design": {"Ge": 36, "As": 0, "Sb": 12, "Si": 0, "Ga": 0, "chalcogens": {"Se": 52, "Te": 48}}, "nominal_atomic_percent": {"Ge": 36, "Sb": 12, "Se": 27.04, "Te": 24.96}, "method": "One small cell of this glass, which a learned potential quenched from the melt. r²SCAN-D3 in the DFT code relaxed the atoms without spin, in a cell whose volume the potential had set, and HSE06 was run on the result. A gap lies between a cell's highest filled and lowest empty levels at Γ. The gap without tail states leaves about four orbitals per hundred atoms out of each band. The formation energy is from the elements' crystals, with no correction. The quench is many orders of magnitude faster than any real melt's, and the glass has no hydrogen or pores, so a deposited film may be denser or lighter. This composition may crystallise or unmix when it is really melted. In tests r²SCAN-D3 lowered the potential's resting cells by 20 to 75 meV/atom, so the potential's structures are approximate.", "check_against_measurements": "None of these values has been checked against measurements.", "atoms_in_the_cell": {"Ge": 29, "Sb": 10, "Se": 22, "Te": 20}, "shows_crystalline_order": false, "formation_energy_ev_per_atom": -0.046, "r2scan_gap_ev": 0.718, "r2scan_gap_without_tail_states_ev": 1.223, "hse06_gap_ev": 0.951, "hse06_gap_without_tail_states_ev": 1.546, "relaxation": {"converged": true, "steps": 15, "energy_change_ev": -2.779, "largest_force_left_ev_per_angstrom": 0.058}, "structure_from_the_learned_potential": {"cubic_cell_side_angstrom": 13.478, "positions_angstrom": {"Ge": [[9.973, 9.071, 4.012], [12.731, 13.008, 1.153], [11.433, 4.824, 7.792], [2.457, 0.509, 13.046], [7.491, 11.114, 0.812], [1.171, 4.935, 6.613], [8.629, 5.355, 2.734], [9.623, 12.096, 11.583], [8.214, 10.289, 5.554], [12.713, 12.353, 6.352], [4.807, 8.98, 5.988], [1.034, 10.612, 6.027], [9.899, 7.646, 12.009], [4.652, 5.949, 11.781], [7.514, 3.271, 6.106], [5.565, 11.923, 11.186], [2.289, 7.058, 1.433], [2.111, 1.672, 3.203], [1.39, 11.82, 11.607], [3.462, 9.099, 9.352], [11.25, 12.634, 4.345], [5.416, 3.551, 12.478], [1.236, 4.148, 12.962], [5.424, 8.929, 0.619], [10.715, 3.713, 12.529], [0.657, 8.604, 4.356], [7.548, 1.372, 13.215], [8.606, 3.271, 9.857], [5.131, 12.946, 5.423]], "Sb": [[12.836, 10.232, 10.059], [11.734, 12.654, 8.846], [5.361, 3.953, 4.512], [11.956, 6.483, 1.594], [11.073, 9.106, 7.856], [2.237, 3.55, 9.888], [8.74, 0.913, 6.755], [0.982, 1.006, 6.219], [7.118, 8.768, 8.902], [0.455, 1.151, 9.183]], "Se": [[11.467, 10.672, 2.977], [0.843, 8.897, 1.906], [4.391, 7.484, 2.382], [12.064, 0.983, 3.031], [6.435, 7.223, 12.692], [8.861, 13.004, 4.539], [7.107, 8.004, 6.351], [1.363, 9.251, 8.043], [6.299, 0.214, 7.341], [6.67, 4.197, 2.184], [2.251, 12.823, 9.592], [5.064, 10.486, 8.149], [0.16, 5.733, 8.635], [10.528, 4.222, 1.696], [8.48, 4.653, 11.81], [7.612, 10.504, 11.788], [7.123, 4.27, 8.287], [2.891, 12.423, 6.266], [8.966, 10.684, 8.181], [9.269, 13.034, 0.42], [2.412, 6.66, 12.519], [10.946, 2.944, 9.344]], "Te": [[4.482, 2.003, 10.564], [7.801, 0.819, 10.511], [12.733, 3.464, 5.56], [11.845, 7.313, 4.912], [12.195, 6.044, 12.164], [13.359, 1.471, 12.66], [1.911, 12.74, 1.958], [3.208, 3.354, 7.145], [8.697, 7.893, 1.971], [3.498, 10.021, 11.908], [5.526, 13.0, 0.254], [2.392, 6.725, 5.109], [3.418, 2.939, 0.757], [4.447, 6.647, 9.212], [11.379, 10.009, 12.519], [4.864, 1.307, 3.587], [5.835, 10.76, 4.113], [9.23, 5.053, 5.26], [0.837, 4.924, 2.182], [9.843, 7.035, 9.263]]}}, "structure_relaxed_by_dft": {"cubic_cell_side_angstrom": 13.478, "positions_angstrom": {"Ge": [[9.953, 9.052, 4.266], [12.811, 12.679, 1.15], [11.332, 5.113, 7.709], [2.383, 0.548, 0.011], [7.99, 11.345, 0.923], [0.969, 5.013, 6.514], [8.636, 5.408, 2.771], [9.92, 11.965, 11.598], [8.059, 10.329, 5.794], [12.815, 12.286, 6.286], [4.588, 9.014, 6.13], [1.572, 11.093, 5.546], [9.916, 7.662, 12.064], [4.833, 5.797, 11.825], [7.615, 3.179, 5.987], [5.836, 12.163, 11.469], [2.241, 6.98, 1.238], [1.134, 1.565, 3.583], [1.827, 11.777, 12.289], [2.916, 9.163, 9.359], [11.295, 12.581, 4.338], [5.522, 3.292, 12.38], [1.223, 4.175, 12.817], [5.523, 8.957, 0.837], [10.557, 3.79, 12.487], [0.558, 8.668, 4.164], [8.095, 1.511, 13.169], [8.701, 3.246, 9.73], [4.924, 13.09, 5.516]], "Sb": [[12.979, 10.056, 9.634], [11.594, 12.482, 8.723], [5.522, 3.994, 4.509], [11.938, 6.738, 1.365], [11.024, 8.937, 7.833], [2.308, 3.399, 9.795], [8.753, 0.811, 6.599], [0.738, 1.125, 6.353], [6.66, 8.517, 9.083], [0.461, 0.897, 9.649]], "Se": [[11.281, 10.642, 2.898], [0.738, 8.767, 1.527], [4.263, 7.358, 2.331], [12.162, 0.942, 2.925], [6.426, 7.306, 12.723], [8.926, 13.044, 4.336], [6.997, 8.014, 6.529], [1.295, 9.404, 7.332], [6.449, 13.385, 7.338], [6.84, 3.964, 2.238], [2.288, 12.573, 10.035], [4.841, 10.409, 8.286], [0.097, 5.88, 8.553], [10.487, 4.384, 1.578], [8.41, 4.741, 11.555], [7.827, 10.576, 11.934], [7.064, 4.011, 8.18], [2.981, 12.839, 6.891], [9.225, 10.846, 8.117], [9.781, 13.113, 0.39], [2.485, 6.511, 12.345], [10.968, 3.048, 9.102]], "Te": [[4.558, 1.911, 10.319], [8.114, 0.837, 10.517], [12.501, 3.488, 5.602], [11.82, 7.111, 4.499], [12.138, 6.034, 11.945], [13.321, 1.242, 12.727], [1.943, 12.733, 2.346], [2.996, 3.424, 7.091], [8.489, 7.99, 2.224], [4.007, 10.167, 12.19], [6.004, 13.272, 0.49], [2.236, 6.57, 4.882], [3.396, 3.031, 0.622], [4.513, 6.594, 9.238], [11.539, 9.834, 12.301], [4.472, 1.498, 3.748], [5.256, 10.888, 4.19], [9.173, 5.138, 5.279], [0.675, 4.943, 1.981], [9.631, 7.07, 9.372]]}}, "run_times": ["a learned potential's quench at 0.5 K/ps in LAMMPS, 4 melts to a run, 4 runs (400 atoms): 4,493 to 4,625 s each on 4 vCPUs (Intel Xeon).", "a learned potential's quench of 6 small cells in LAMMPS (81 atoms): 282 s on 4 vCPUs (AMD EPYC).", "r²SCAN-D3 relaxation, 6 runs (81 to 83 atoms): 188 to 502 s each on 16 vCPUs (AMD EPYC, Intel Xeon).", "r²SCAN-D3 single point, 6 runs (81 to 83 atoms): 11 to 32 s each on 16 vCPUs (AMD EPYC, Intel Xeon).", "HSE06 single point, 6 runs (81 to 83 atoms): 36 to 106 s each on 16 vCPUs (AMD EPYC, Intel Xeon)."]}